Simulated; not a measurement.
{"series": "Paramagnetic pairs with Mg on a site of B in cubic BN, at the charge 0", "what_changes": "its partner (a small v is a vacancy)", "about": "These values are gathered from the members' own records, and the series may have further members that aren't given here. A pair of members is compared in the methods that have both. The methods disagree on it if two put it in opposite orders, each by more than any stated margin, and it's otherwise too close to tell if one is within that margin. Signs are counted likewise. A percentage is null where the mean size is within the margin. Agreement between methods doesn't show that they're right.", "quantities": [{"quantity": "the principal hyperfine coupling of ¹¹B, for the shell and along the axis where it's largest in HSE06, in MHz", "methods_and_checks": ["These are calculated by DFT in VASP, in HSE06, a dielectric-dependent PBE0, r²SCAN and PBEsol, all at HSE06's static structure, with no spin–orbit coupling. Even in the hybrids, a small isotropic part can be off by tens of per cent or more for that reason, as each record's tests on radicals show. Each cell has one k-point. For the same spin density a coupling goes as 1/S. Against measured couplings, HSE06's median error in size was 7% for nuclei other than transition-metal guests' own, which passed our check, and 39% for those, which missed it: d³ and d⁵ ions were too small, and the d⁷ and d⁸ ions of Co, Ni and Cu too large."], "members": [{"member": "Be_B, S = 1", "HSE06": -11.9, "r²SCAN": -12.3, "PBEsol": -7.54}, {"member": "Mg_B, S = 1", "note": "its spin is spread widely", "HSE06": -11.7}]}, {"quantity": "the principal hyperfine coupling of ¹⁴N, for the shell and along the axis where it's largest in HSE06, in MHz", "methods_and_checks": ["These are calculated by DFT in VASP, in HSE06, a dielectric-dependent PBE0, r²SCAN and PBEsol, all at HSE06's static structure, with no spin–orbit coupling. Even in the hybrids, a small isotropic part can be off by tens of per cent or more for that reason, as each record's tests on radicals show. Each cell has one k-point. For the same spin density a coupling goes as 1/S. Against measured couplings, HSE06's median error in size was 7% for nuclei other than transition-metal guests' own, which passed our check, and 39% for those, which missed it: d³ and d⁵ ions were too small, and the d⁷ and d⁸ ions of Co, Ni and Cu too large."], "members": [{"member": "Be_B, S = 1", "HSE06": 44.6, "DD-PBE0": 43.4, "r²SCAN": 45.6, "PBEsol": 29.4}, {"member": "Mg_B, S = 1", "note": "its spin is spread widely", "HSE06": 37.6}]}]}